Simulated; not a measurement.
{"film": "amorphous In–Ga–Zn oxide (In:Ga:Zn = 1:1:2)", "defect": "two H in an oxygen vacancy", "series": "Pairs of H in oxygen vacancies in amorphous In–Ga–Zn oxide (In:Ga:Zn = 1:1:2), from site to site", "method": "Plane-wave PAW DFT in our DFT code, at the one k-point (¼, ¼, ¼) and at the film's own fixed lattice. r²SCAN found the structures, with the middle of a smooth cutoff at 330 eV in the searches and then at 540 eV. HSE06, DD-PBE0 and HISS are single points at those structures, at 510 eV. DD-PBE0 has 1/ε∞ = 0.28 of exact exchange, by the film's calculated ε∞, and HISS is a double range-separated hybrid. An even number of electrons was relaxed without spin, and then tested for a lower magnetic state in r²SCAN, but in the hybrids only at saddles with a narrow gap. \"HSE06, relaxed\" is no single point, but has each structure converged again in HSE06. At each charge DFT relaxed starting structures about the site, and for a full shell that stayed there a learned potential proposed more. The lowest form at the site was taken, which needn't be the lowest in the cell. Where hops were searched, it then settled, step by step, into any lower minimum that it reaches with its electrons kept, either over less than 0.2 eV or, if that minimum is no hop away, by a way no higher than its lowest hop. Values are for the settled form unless they say otherwise. At charge 0 only forms with both H on metals were searched, and others may lie lower. At +2, which was searched less widely, the pair is H₂, or one H on metal with a hydroxyl near it. A hop moves an O or H by over 1.5 Å to another site, or changes what an H is bonded to. It keeps any trapped electrons at every minimum and saddle on its way, and in r²SCAN has a barrier back of at least 0.15 eV. Its barrier is r²SCAN's highest saddle over the start, with no zero-point energy or correction for images. Where it has several, those within 0.1 eV of that one were tested too, and some lower ones, as where its prefactor is large. Its rate adds the waiting time over any of them that lengthens the wait by a quarter or more in some method. An untested one may still be the slowest. A rate is along that one way, and counts no time in any minimum but the start. A hop's end may fall further. A single hop may be undone, so these aren't the activation energies of diffusion. Climbing-image nudged elastic bands (NEBs) ran towards the likeliest neighbouring minima. A saddle was sought at each hump, and any that converged was relaxed down both sides, until saddles, or NEBs with no hump, joined the two ends, or a few rounds had run. The lowest hops found are given, with each sort of end in turn. Rates are from harmonic transition-state theory with quantum modes and no thermal expansion, times Skodje and Truhlar's tunnelling factor for a parabolic barrier. A prefactor is one saddle's rate divided by exp(−barrier/kT), so it includes the zero-point energy, which the barrier leaves out. Every method's rate has r²SCAN's prefactor, in which any other mode within 15 cm⁻¹ of zero counts as 15. The modes are the whole cell's, at the lower cutoff. Structures and charges are r²SCAN's. In, Ga and Zn count as bonded to O within 2.65, 2.35 and 2.5 Å, and to H within 2.45, 2.2 and 2.25. A bond to O is broken or made if it passes that by 0.15 Å on both sides. Coordinates are in Å from the O, the vacant site, the H or the middle of two H.", "film's_making": "The film is modelled by 8 cubic, periodic and stoichiometric cells of 162 atoms, with no surface and no hydrogen of their own. A learned potential cooled each from a melt, at 30 K/ps from 1,900 to 700 K, at no pressure. Most compositions were cooled more slowly, but those like this one then tend to crystallise. r²SCAN relaxed the cells to zero pressure, though a cube keeps a shear stress of about 1 GPa, and aged them: it put a vacancy (neutral, and +2) or a proton at each O, or a hydride beside each metal atom, relaxed, undid that and relaxed again, and kept any form that was over 0.04 eV lower with no O–O or metal–metal bond. A wider search can still find lower ones. A sputtered or ALD film isn't made so, and its structure may differ.", "known_errors": "At 34 sites r²SCAN's search was repeated with twice the effort and another seed. Of their 50 lowest barriers, 37 stayed within 0.05 eV. The rest moved by a median of 24%, and three several-fold, mostly as the defect began in another form. At the full cutoff and with opposite finite differences, 12 hops' r²SCAN prefactors moved by 0.08 of a decade (root mean square; 20%), but the harmonic approximation itself wasn't tested. Converged again in cells eight times as large, in r²SCAN at the lower cutoff, 61 barriers moved by 0.10 eV (root mean square; 12% of their mean), and most where the defect rearranges the film widely. Nine more had saddles whose filled level lay over r²SCAN's conduction edge or within 0.3 eV of it, and at least four of those ionised. Even with their electrons kept at the defect, the nine fell by 25% on average (17% in HSE06 at those structures), and two by over 75%. At the same structures, 31 r²SCAN barriers differed in VASP by 0.05 eV (root mean square; 6%). Against the RPA at the same structures, 36 barriers of defects with H were on average 12% lower in r²SCAN, and 7 to 8% in HSE06 and DD-PBE0, while HISS's scattered by 12%. For 24 of bare vacancies, the root mean square difference was 5% in HSE06 and DD-PBE0, 10% in r²SCAN and 14% in HISS.", "lab_check": "We found no measured barrier or rate that is known to be this defect's, so these values are unchecked. Models of films' anneals and transistors' drift that were built on like calculations have missed their tests against measurements.", "cell": {"atoms": "In18 Ga18 Zn36 O90", "side_Å": 12.91, "film's_density_g/cm³": 5.67}, "site": "cell 7, site 108 (GaZn2), an O that was chosen at random, apart from its cell's others, but its defect then led to a lower form of the cell, in which it needn't be a typical one", "charges": [{"charge": "0", "start": {"vacant_O_site_in_the_perfect_film": {"its_metals_(and_how_many_O_each_has)": "Ga at 1.82 Å (4 O), Zn at 1.96 Å (4 O), Zn at 1.97 Å (4 O)", "Bader_charge_e": -1.3, "electron's_potential_energy_over_the_mean_at_O_eV": 0.3}, "hydrogen_is": "two H on metals", "hydrogen": [{"nearest_O_Å": 2.576, "its_metals": "Zn at 1.60 Å (3 O), Zn at 1.85 Å (4 O)", "other_H_Å": 2.373, "Bader_charge_e": -0.45}, {"nearest_O_Å": 2.77, "its_metals": "Ga at 1.61 Å (3 O), Zn at 1.87 Å (3 O)", "other_H_Å": 2.373, "Bader_charge_e": -0.43}]}, "search": "31 relaxations at neighbouring places, 21 NEBs and 34 saddles", "ionising": "It can give electrons to the conduction band, as it becomes one H on metal and a hydroxyl. In r²SCAN the lowest such way found has its top 0.96 eV over the start. That is only an upper bound, and has no rate, since the band lies well over its true edge at this k-point. That way is lower than any hop that was found at this charge, so in r²SCAN it would probably ionise first.", "hops": [{"hop": "H moves among the metals", "saddles_on_the_way": 2, "H_moves_Å": [4.47, 0.5], "film's_change": {"furthest_move": "Zn by 1.38 Å", "move_over_0.5_Å": "2 Zn"}, "saddle": {"its_unstable_mode_moves_most": "H", "hydrogen": [{"nearest_O_Å": 2.086, "its_metals": "Zn at 1.51 Å (2 O), Zn at 1.92 Å (3 O)", "other_H_Å": 3.477, "Bader_charge_e": -0.35}, {"nearest_O_Å": 2.803, "its_metals": "Ga at 1.64 Å (3 O), Zn at 1.99 Å (3 O)", "other_H_Å": 3.477, "Bader_charge_e": -0.44}], "atoms_within_3.5_Å_of_the_moving_H_xyz": "H 0.00 0.00 0.00; Zn -1.33 -0.58 -0.42; Zn 0.75 1.71 -0.46; O 2.00 0.47 0.34; Zn 2.01 -1.46 0.35; O -0.57 1.79 -1.80; O -1.30 -2.19 0.63; O 1.45 -1.36 2.28; Ga 1.71 0.49 2.51; Zn -0.18 0.45 -3.11; O -3.00 -0.06 -1.16; O 0.57 1.99 2.46; O 1.35 -3.06 -0.35; In -2.52 2.03 -1.02; O -1.62 2.98 0.60; H 0.01 -1.53 -3.12", "imaginary_wavenumber_cm⁻¹": 350}, "end": {"hydrogen_is": "two H on metals", "hydrogen": [{"nearest_O_Å": 2.462, "its_metals": "Zn at 1.59 Å (3 O), In at 2.22 Å (5 O)", "other_H_Å": 5.264, "Bader_charge_e": -0.4}, {"nearest_O_Å": 2.822, "its_metals": "Ga at 1.63 Å (3 O), Zn at 1.84 Å (3 O)", "other_H_Å": 5.264, "Bader_charge_e": -0.43}]}, "end_over_the_start_eV": {"r²SCAN": 0.39, "HSE06": 0.41, "DD-PBE0": 0.41, "HISS": 0.35, "HSE06, relaxed": 0.41}, "barrier_eV": {"r²SCAN": 1.19, "HSE06": 1.22, "DD-PBE0": 1.22, "HISS": 1.18, "HSE06, relaxed": 1.22}, "barrier's_range_across_methods": {"eV": 0.04, "percent_of_their_mean": 3}, "zero-point_change_eV": 0.0, "rates": {"100 °C": {"prefactor_THz": 28.0, "log10_of_the_rate_per_second": {"r²SCAN": -2.6, "HSE06": -3.1, "DD-PBE0": -3.0, "HISS": -2.5, "HSE06, relaxed": -3.0}, "range_in_decades": 0.6, "H's_rate_over_D's": 1.5}, "250 °C": {"prefactor_THz": 33.0, "log10_of_the_rate_per_second": {"r²SCAN": 2.0, "HSE06": 1.7, "DD-PBE0": 1.8, "HISS": 2.1, "HSE06, relaxed": 1.8}, "range_in_decades": 0.4, "H's_rate_over_D's": 1.4}, "400 °C": {"prefactor_THz": 36.0, "log10_of_the_rate_per_second": {"r²SCAN": 4.6, "HSE06": 4.4, "DD-PBE0": 4.4, "HISS": 4.7, "HSE06, relaxed": 4.4}, "range_in_decades": 0.3, "H's_rate_over_D's": 1.4}}}, {"hop": "from two H on metals to H₂", "saddles_on_the_way": 1, "H_moves_Å": [0.58, 2.11], "film's_change": {"furthest_move": "Zn by 1.17 Å", "move_over_0.5_Å": "2 Zn", "bonds_made": "1 Zn–O"}, "saddle": {"its_unstable_mode_moves_most": "H", "hydrogen": [{"nearest_O_Å": 2.619, "its_metals": "Zn at 1.69 Å (3 O), Zn at 2.21 Å (4 O)", "other_H_Å": 1.021, "Bader_charge_e": -0.33}, {"nearest_O_Å": 2.643, "its_metals": "Ga at 1.86 Å (3 O), Zn at 1.99 Å (3 O), Zn at 2.22 Å (3 O)", "other_H_Å": 1.021, "Bader_charge_e": -0.08}], "atoms_within_3.5_Å_of_the_moving_H_xyz": "H 0.00 0.00 0.00; H -0.65 -0.31 0.72; Ga 0.48 -0.75 -1.63; Zn 0.55 1.80 -0.65; Zn -0.84 0.96 1.81; O -0.62 -2.23 -1.27; Zn -1.93 -2.07 0.35; O -0.06 2.62 1.20; O -1.08 2.31 -1.54; O -2.89 -0.11 -1.28; O -0.42 -0.04 -3.14; Ga -1.85 0.93 -2.44; O 1.87 -1.27 2.28; Ga 0.24 -1.80 2.83; O -0.77 -2.85 1.70; O -0.68 -0.23 3.34; O -2.63 1.72 1.48; O 2.00 -1.65 -2.32", "imaginary_wavenumber_cm⁻¹": 624}, "end": {"hydrogen_is": "H₂", "hydrogen": [{"nearest_O_Å": 2.188, "its_metals": "Zn at 2.06 Å (3 O), Zn at 2.14 Å (4 O)", "other_H_Å": 0.763, "Bader_charge_e": -0.07}, {"nearest_O_Å": 2.645, "its_metals": "Zn at 2.19 Å (3 O)", "other_H_Å": 0.763, "Bader_charge_e": 0.0}], "trapped_electrons": {"of_the_highest_filled_level": "Ga with 3 O has 22% (and gains 0.74 e), Zn with 3 O has 19% (and gains 0.41 e)", "closest_of_those_metals": "Ga–Zn at 2.55 Å, against 3.19 in the perfect film"}}, "end_over_the_start_eV": {"r²SCAN": 0.99, "HSE06": 1.08, "DD-PBE0": 1.13, "HISS": 1.28, "HSE06, relaxed": 1.08}, "barrier_eV": {"r²SCAN": 1.28, "HSE06": 1.36, "DD-PBE0": 1.41, "HISS": 1.55, "HSE06, relaxed": 1.36}, "barrier's_range_across_methods": {"eV": 0.27, "percent_of_their_mean": 20}, "zero-point_change_eV": -0.08, "rates": {"100 °C": {"prefactor_THz": 91.0, "log10_of_the_rate_per_second": {"r²SCAN": -3.3, "HSE06": -4.4, "DD-PBE0": -5.1, "HISS": -7.0, "HSE06, relaxed": -4.5}, "range_in_decades": 3.7, "H's_rate_over_D's": 2.1}, "250 °C": {"prefactor_THz": 53.0, "log10_of_the_rate_per_second": {"r²SCAN": 1.4, "HSE06": 0.6, "DD-PBE0": 0.1, "HISS": -1.2, "HSE06, relaxed": 0.6}, "range_in_decades": 2.6, "H's_rate_over_D's": 1.7}, "400 °C": {"prefactor_THz": 42.0, "log10_of_the_rate_per_second": {"r²SCAN": 4.1, "HSE06": 3.4, "DD-PBE0": 3.0, "HISS": 2.0, "HSE06, relaxed": 3.4}, "range_in_decades": 2.1, "H's_rate_over_D's": 1.6}}}, {"hop": "from two H on metals to one H on metal and a hydroxyl", "saddles_on_the_way": 2, "H_moves_Å": [3.92, 0.66], "film's_change": {"furthest_move": "O by 1.47 Å", "move_over_0.5_Å": "2 O and 1 In", "bonds_broken": "1 In–O, 1 Ga–O and 1 Zn–O", "bonds_made": "1 In–O"}, "saddle": {"its_unstable_mode_moves_most": "H", "hydrogen": [{"nearest_O_Å": 1.393, "next_O_Å": 2.76, "between_those_O_Å": 3.34, "nearest_O's_metals": "Zn at 2.00 Å (4 O), Zn at 2.03 Å (4 O), In at 2.22 Å (5 O)", "its_metals": "Zn at 1.80 Å (2 O), Zn at 1.99 Å (3 O)", "other_H_Å": 2.72, "Bader_charge_e": 0.05}, {"nearest_O_Å": 2.845, "its_metals": "Ga at 1.55 Å (3 O)", "other_H_Å": 2.72, "Bader_charge_e": -0.39}], "atoms_within_3.5_Å_of_the_moving_H_xyz": "H 0.00 0.00 0.00; O 0.94 0.46 0.92; Zn -1.68 -0.64 0.05; Zn -0.72 0.69 -1.72; Zn -0.29 2.07 0.91; Zn 1.58 -1.37 1.43; H -0.49 -1.82 -1.96; O -1.24 2.35 -0.75; O -1.76 -1.94 1.47; O 0.91 1.20 -2.63; O 0.87 -3.02 0.77; In 2.95 1.40 1.10", "imaginary_wavenumber_cm⁻¹": 1214}, "end": {"hydrogen_is": "one H on metal and a hydroxyl", "hydrogen": [{"nearest_O_Å": 0.973, "next_O_Å": 2.68, "between_those_O_Å": 3.52, "nearest_O's_metals": "Zn at 2.05 Å (4 O), Zn at 2.17 Å (5 O), In at 2.23 Å (5 O)", "other_H_Å": 3.073, "Bader_charge_e": 0.56}, {"nearest_O_Å": 2.86, "its_metals": "Ga at 1.55 Å (3 O)", "other_H_Å": 3.073, "Bader_charge_e": -0.38}], "trapped_electrons": {"of_the_highest_filled_level": "Zn with 2 O has 21% (and gains 0.69 e), Zn with 3 O has 12% (and gains 0.32 e)", "closest_of_those_metals": "Zn–Zn at 2.39 Å, against 2.64 in the perfect film"}}, "end_over_the_start_eV": {"r²SCAN": 0.75, "HSE06": 0.84, "DD-PBE0": 0.89, "HISS": 1.03, "HSE06, relaxed": 0.81}, "barrier_eV": {"r²SCAN": 1.31, "HSE06": 1.46, "DD-PBE0": 1.51, "HISS": 1.69, "HSE06, relaxed": 1.46}, "barrier's_range_across_methods": {"eV": 0.38, "percent_of_their_mean": 26}, "zero-point_change_eV": -0.11, "rates": {"100 °C": {"prefactor_THz": 4900.0, "log10_of_the_rate_per_second": {"r²SCAN": -2.0, "HSE06": -4.1, "DD-PBE0": -4.7, "HISS": -7.2, "HSE06, relaxed": -4.1}, "range_in_decades": 5.2, "H's_rate_over_D's": 3.8}, "250 °C": {"prefactor_THz": 1600.0, "log10_of_the_rate_per_second": {"r²SCAN": 2.6, "HSE06": 1.1, "DD-PBE0": 0.6, "HISS": -1.1, "HSE06, relaxed": 1.1}, "range_in_decades": 3.7, "H's_rate_over_D's": 2.2}, "400 °C": {"prefactor_THz": 1000.0, "log10_of_the_rate_per_second": {"r²SCAN": 5.2, "HSE06": 4.1, "DD-PBE0": 3.7, "HISS": 2.4, "HSE06, relaxed": 4.1}, "range_in_decades": 2.9, "H's_rate_over_D's": 1.8}}, "notes": ["At the end, in r²SCAN and HSE06, the highest filled level lies over the conduction edge or within 0.3 eV of it, so in a larger cell the band may take its electrons.", "Its prefactor is unusually large, as the modes are much softer at the saddle. The harmonic rate may be too high, or another of its saddles may limit it."]}]}], "note_on_the_runs": "A run of rough relaxations has up to four, with the time of all and the steps of the longest.", "run_times": ["rough r²SCAN relaxations of a search, in our DFT code, 8 runs (163 atoms): 298 to 709 s each on 8 vCPUs (AMD EPYC).", "rough r²SCAN bands, with their saddles and descents, in our DFT code, 21 runs (163 atoms): 260 to 2,282 s each on 8 vCPUs (AMD EPYC).", "r²SCAN saddle search and single point, in our DFT code, 4 runs (163 atoms): 261 to 300 s each on 8 vCPUs (AMD EPYC).", "single points in HSE06, DD-PBE0, HISS, with the search for lower states, in our DFT code, 6 runs (163 atoms): 41 to 120 s each on one H200.", "HSE06 saddle search and single point, in our DFT code, 3 runs (163 atoms): 36 to 43 s each on one H200.", "r²SCAN relaxation and single point, in our DFT code, 3 runs (163 atoms): 219 to 235 s each on 8 vCPUs (AMD EPYC).", "HSE06 relaxation and single point, in our DFT code, 3 runs (163 atoms): 29 to 34 s each on one H200.", "the whole cell's rough r²SCAN force constants, by finite differences, in our DFT code, 4 runs (163 atoms): 173 to 195 s each on one H200."]}